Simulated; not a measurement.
{"formula": "Rb3PCl6", "space_group": "P2_1/c", "property": "Bader charges", "method": {"name": "r²SCAN+rVV10, with Bader's analysis of the density", "program": "our DFT code", "known_error": "In our tests on over 100 crystals, our DFT code's and VASP's mean charges of an element differed by 0.01 e in the median, and by about 0.3 e at most, in perchlorates, where our DFT code's match a calculation with all the electrons."}, "notes": ["A Bader charge is not an oxidation state: in a salt it's usually smaller, and in an alloy it also counts how the atoms share the space.", "Our own script averages the atoms' charges, and gives any maximum of the density on a bond between two like atoms of a non-metal or metalloid to those atoms.", "The remaining notes are on the crystal's structure and ground state.", "The gap of a halide in r²SCAN+rVV10 is typically 25 to 35% too narrow, by our tests."], "structure": {"cell": {"a": 7.29, "b": 7.851, "c": 12.922, "beta": 124.41}, "sites": [["Rb", "2a", 0, 0, 0], ["Rb", "4e", 0.2809, 0.0772, 0.7534], ["P", "2d", 0.5, 0, 0.5], ["Cl", "4e", 0.1876, 0.0272, 0.284], ["Cl", "4e", 0.2677, 0.6607, 0.0447], ["Cl", "4e", 0.3973, 0.2335, 0.0519]], "relaxed_in": "r²SCAN+rVV10", "starting_structure": "a guess, made by putting other elements into a known structure and scaling its cell"}, "values": {"mean_charges_e": {"Rb": 0.87, "P": 1.22, "Cl": -0.64}, "mean_basin_volumes_Å3": {"Rb": 28.2, "P": 12.4, "Cl": 33.9}}, "ground_state": {"method": "r²SCAN+rVV10", "program": "our DFT code", "energy_above_hull_meV_per_atom": 75, "magnetic_order": "none"}, "run_times": {"this_property": ["Our DFT code, r²SCAN+rVV10 single point with Bader charges (20 atoms, 72 k-points): 18 s on 16 vCPUs (Intel Xeon)."]}}